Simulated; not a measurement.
{"series": "Competing phases: perovskite CaTiO₃ with n times 1 La for Ca and 1 Al for Ti, with its cations in a quasi-random order, stress-free", "what_changes": "the share", "about": "These values are gathered from the members' own records, and the series may have further members that aren't given here. A pair of members is compared in the methods that have both. The methods disagree on it if two put it in opposite orders, each by more than any stated margin, and it's otherwise too close to tell if one is within that margin. Signs are counted likewise. A percentage is null where the mean size is within the margin. Agreement between methods doesn't show that they're right.", "quantities": [{"quantity": "its energy over the compounds into which it could split, in meV per formula unit", "methods_and_checks": ["DFT in VASP at 0 K, in small ordered cells, from structures that the learned potential PET-MAD proposed. Each functional has its own relaxations, but for HSE06, which is on the r²SCAN+rVV10 structures. For such cells it has no check against measurements. A doped cell is one arrangement in one shape of cell, either of which can decide the sign of a change."], "members": [{"member": "n = 1 in 8 formula units, Ca₇LaTi₇AlO₂₄", "r²SCAN+rVV10": 33.3, "PBEsol": 25.4, "LDA": 31.9, "HSE06": 24.3}, {"member": "n = 2 in 8 formula units, Ca₆La₂Ti₆Al₂O₂₄", "note": "As the cell repeats, its added La and Al atoms form endless rows of sites under 4 Å apart. ", "r²SCAN+rVV10": 55.7, "PBEsol": 44.0, "LDA": 55.8, "HSE06": 42.3}, {"member": "n = 3 in 8 formula units, Ca₅La₃Ti₅Al₃O₂₄", "note": "As the cell repeats, its added La and Al atoms form endless sheets of sites under 4 Å apart. ", "r²SCAN+rVV10": 66.0, "PBEsol": 51.9, "LDA": 65.3, "HSE06": 51.4}, {"member": "n = 4 in 8 formula units, Ca₄La₄Ti₄Al₄O₂₄", "note": "As the cell repeats, its added La and Al atoms form an endless network of sites under 4 Å apart. ", "r²SCAN+rVV10": 82.5, "PBEsol": 65.2, "LDA": 78.0, "HSE06": 68.8}, {"member": "n = 6 in 8 formula units, Ca₂La₆Ti₂Al₆O₂₄", "note": "As the cell repeats, its remaining Ca and Ti atoms form endless rows of sites under 4 Å apart.", "r²SCAN+rVV10": 66.1, "PBEsol": 53.7, "LDA": 64.5, "HSE06": 52.6}], "agreement": {"margin": 1.5, "all methods": {"on_each_member's_sign": {"agree": 5, "disagree": 0}, "on_each_pair's_order": {"agree": 9, "disagree": 0, "too_close_to_tell": 1}}, "PBEsol against r²SCAN+rVV10": {"on_each_member's_sign": {"agree": 5, "disagree": 0}, "on_each_pair's_order": {"agree": 9, "disagree": 0, "too_close_to_tell": 1}, "mean_difference": -12.7, "mean_absolute_difference_as_percent_of_the_mean_size": 20.9, "mean_absolute_difference_in_changes_between_members_as_percent_of_their_mean_size": 19.5}, "LDA against r²SCAN+rVV10": {"on_each_member's_sign": {"agree": 5, "disagree": 0}, "on_each_pair's_order": {"agree": 9, "disagree": 0, "too_close_to_tell": 1}, "mean_difference": -1.62, "mean_absolute_difference_as_percent_of_the_mean_size": 2.7, "mean_absolute_difference_in_changes_between_members_as_percent_of_their_mean_size": 9.3}, "HSE06 against r²SCAN+rVV10": {"on_each_member's_sign": {"agree": 5, "disagree": 0}, "on_each_pair's_order": {"agree": 9, "disagree": 0, "too_close_to_tell": 1}, "mean_difference": -12.8, "mean_absolute_difference_as_percent_of_the_mean_size": 21.1, "mean_absolute_difference_in_changes_between_members_as_percent_of_their_mean_size": 10.6}}}]}